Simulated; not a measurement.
{"series": "Wet etching by F⁻, with 6 further water molecules: Ge(SiH₃)–SiH₃, with H or OH on the centre", "what_changes": "the number of OH groups on the centre", "about": "These values are gathered from the members' own records, and the series may have further members that aren't given here. A pair of members is compared in the methods that have both. The methods disagree on it if two put it in opposite orders, each by more than any stated margin, and it's otherwise too close to tell if one is within that margin. Signs are counted likewise. A percentage is null where the mean size is within the margin. Agreement between methods doesn't show that they're right.", "quantities": [{"quantity": "the free-energy barrier at 25 °C, in kJ/mol, as the largest rise from the separate reactants, their complex or an intermediate", "methods_and_checks": ["Each cluster is a free molecule, whose name gives the bond that breaks after a dash, or as atoms 1 and 2 of its SMILES, and one step's rate isn't a film's etch rate. The functionals' values are def2-TZVPD single points by PySCF 2.15.1, in SMD water unless another continuum is named, on B3LYP-D4's structures, which a learned potential proposed, and with B3LYP-D4's vibrations. Any CCSD(T) is Psi4 1.11's DLPNO, with MP2's correction to the basis limit and ωB97M-V's solvation. The separate reactants are the cluster alone, and the etchant with its waters, each at 1 mol/L but for water, which is pure. Every method's barrier is along the path whose top is the lowest found by ωB97M-V, though it may start from a minimum beside that path, and every method's highest free energy is on that same path, which needn't be the lowest by the other methods. These calculations missed their check against measurements. ωB97M-V's barriers are 13 kJ/mol (17%) off on average for molecules in water, and order 49 of 53 clearly different pairs rightly, but its differences are about as far off as the measured ones are large. Against films' etch rates it's 27 kJ/mol (30%) off for Si, Ge and their compounds, and 44 (54%) too low for metals' oxides. It orders only 24 of 35 clear pairs of films rightly, and wrongly makes nitride faster than silica in dilute HF, and Ge slower than Si in H₂O₂."], "members": [{"member": "GeH₂(SiH₃)–SiH₃", "note": "Direct. Its record lists a doubt.", "ωB97M-V": 180.1, "PBE0-D3(BJ)": 182.4, "r²SCAN-D4": 183.5, "LC-ωPBE-D3(BJ)": 198.6, "ωB97M-V in C-PCM": 174.0}, {"member": "Ge(SiH₃)(OH)₂–SiH₃", "note": "Direct.", "ωB97M-V": 138.9, "PBE0-D3(BJ)": 135.5, "r²SCAN-D4": 134.0, "LC-ωPBE-D3(BJ)": 158.9, "ωB97M-V in C-PCM": 124.5}], "agreement": {"margin": 4.0, "all methods": {"on_each_member's_sign": {"agree": 2, "disagree": 0}, "on_each_pair's_order": {"agree": 1, "disagree": 0}}, "PBE0-D3(BJ) against ωB97M-V": {"on_each_member's_sign": {"agree": 2, "disagree": 0}, "on_each_pair's_order": {"agree": 1, "disagree": 0}, "mean_difference": -0.55, "mean_absolute_difference_as_percent_of_the_mean_size": 1.8, "mean_absolute_difference_in_changes_between_members_as_percent_of_their_mean_size": 13.8}, "r²SCAN-D4 against ωB97M-V": {"on_each_member's_sign": {"agree": 2, "disagree": 0}, "on_each_pair's_order": {"agree": 1, "disagree": 0}, "mean_difference": -0.75, "mean_absolute_difference_as_percent_of_the_mean_size": 2.6, "mean_absolute_difference_in_changes_between_members_as_percent_of_their_mean_size": 20.1}, "LC-ωPBE-D3(BJ) against ωB97M-V": {"on_each_member's_sign": {"agree": 2, "disagree": 0}, "on_each_pair's_order": {"agree": 1, "disagree": 0}, "mean_difference": 19.2, "mean_absolute_difference_as_percent_of_the_mean_size": 12.1, "mean_absolute_difference_in_changes_between_members_as_percent_of_their_mean_size": 3.6}, "ωB97M-V in C-PCM against ωB97M-V": {"on_each_member's_sign": {"agree": 2, "disagree": 0}, "on_each_pair's_order": {"agree": 1, "disagree": 0}, "mean_difference": -10.2, "mean_absolute_difference_as_percent_of_the_mean_size": 6.4, "mean_absolute_difference_in_changes_between_members_as_percent_of_their_mean_size": 20.1}}}, {"quantity": "the path's highest free energy above the separate reactants at 25 °C, in kJ/mol", "methods_and_checks": ["Each cluster is a free molecule, whose name gives the bond that breaks after a dash, or as atoms 1 and 2 of its SMILES, and one step's rate isn't a film's etch rate. The functionals' values are def2-TZVPD single points by PySCF 2.15.1, in SMD water unless another continuum is named, on B3LYP-D4's structures, which a learned potential proposed, and with B3LYP-D4's vibrations. Any CCSD(T) is Psi4 1.11's DLPNO, with MP2's correction to the basis limit and ωB97M-V's solvation. The separate reactants are the cluster alone, and the etchant with its waters, each at 1 mol/L but for water, which is pure. Every method's barrier is along the path whose top is the lowest found by ωB97M-V, though it may start from a minimum beside that path, and every method's highest free energy is on that same path, which needn't be the lowest by the other methods. These calculations missed their check against measurements. ωB97M-V's barriers are 13 kJ/mol (17%) off on average for molecules in water, and order 49 of 53 clearly different pairs rightly, but its differences are about as far off as the measured ones are large. Against films' etch rates it's 27 kJ/mol (30%) off for Si, Ge and their compounds, and 44 (54%) too low for metals' oxides. It orders only 24 of 35 clear pairs of films rightly, and wrongly makes nitride faster than silica in dilute HF, and Ge slower than Si in H₂O₂."], "members": [{"member": "GeH₂(SiH₃)–SiH₃", "ωB97M-V": 180.1, "PBE0-D3(BJ)": 182.4, "r²SCAN-D4": 183.5, "LC-ωPBE-D3(BJ)": 198.6, "ωB97M-V in C-PCM": 174.0}, {"member": "Ge(SiH₃)(OH)₂–SiH₃", "ωB97M-V": 138.9, "PBE0-D3(BJ)": 135.5, "r²SCAN-D4": 134.0, "LC-ωPBE-D3(BJ)": 158.9, "ωB97M-V in C-PCM": 124.5}], "agreement": {"margin": 4.0, "all methods": {"on_each_member's_sign": {"agree": 2, "disagree": 0}, "on_each_pair's_order": {"agree": 1, "disagree": 0}}, "PBE0-D3(BJ) against ωB97M-V": {"on_each_member's_sign": {"agree": 2, "disagree": 0}, "on_each_pair's_order": {"agree": 1, "disagree": 0}, "mean_difference": -0.55, "mean_absolute_difference_as_percent_of_the_mean_size": 1.8, "mean_absolute_difference_in_changes_between_members_as_percent_of_their_mean_size": 13.8}, "r²SCAN-D4 against ωB97M-V": {"on_each_member's_sign": {"agree": 2, "disagree": 0}, "on_each_pair's_order": {"agree": 1, "disagree": 0}, "mean_difference": -0.75, "mean_absolute_difference_as_percent_of_the_mean_size": 2.6, "mean_absolute_difference_in_changes_between_members_as_percent_of_their_mean_size": 20.1}, "LC-ωPBE-D3(BJ) against ωB97M-V": {"on_each_member's_sign": {"agree": 2, "disagree": 0}, "on_each_pair's_order": {"agree": 1, "disagree": 0}, "mean_difference": 19.2, "mean_absolute_difference_as_percent_of_the_mean_size": 12.1, "mean_absolute_difference_in_changes_between_members_as_percent_of_their_mean_size": 3.6}, "ωB97M-V in C-PCM against ωB97M-V": {"on_each_member's_sign": {"agree": 2, "disagree": 0}, "on_each_pair's_order": {"agree": 1, "disagree": 0}, "mean_difference": -10.2, "mean_absolute_difference_as_percent_of_the_mean_size": 6.4, "mean_absolute_difference_in_changes_between_members_as_percent_of_their_mean_size": 20.1}}}]}